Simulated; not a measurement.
{"material": "amorphous Si₈₀La₈Mg₆Ti₆ oxide", "family": "silicate, aluminate and oxynitride glasses", "design": {"Al": 0, "Mg": 6, "Sr": 0, "La": 8, "Y": 0, "Sc": 0, "Ta": 0, "Ti": 6, "nitrogen": 0}, "nominal_atomic_percent": {"Si": 27.59, "La": 2.76, "Mg": 2.07, "Ti": 2.07, "O": 65.52}, "method": "One small cell of this glass, which a learned potential quenched from the melt. r²SCAN in the DFT code relaxed the atoms without spin, in a cell whose volume the potential had set, and HSE06 was run on the result. A gap lies between a cell's highest filled and lowest empty levels at Γ, so tail and defect states count. The formation energy is from the elements' crystals and O₂ and N₂ molecules, with no correction. The quench is many orders of magnitude faster than any real melt's, and the glass has no hydrogen or pores, so a deposited film may be denser or lighter. This composition may crystallise or unmix when it is really melted.", "check_against_measurements": "None of these values has been checked against measurements.", "atoms_in_the_cell": {"La": 2, "Mg": 2, "O": 51, "Si": 22, "Ti": 1}, "shows_crystalline_order": false, "formation_energy_ev_per_atom": -2.965, "r2scan_gap_ev": 3.379, "hse06_gap_ev": 4.7, "relaxation": {"converged": true, "steps": 11, "energy_change_ev": -0.146, "largest_force_left_ev_per_angstrom": 0.039}, "structure_from_the_learned_potential": {"cubic_cell_side_angstrom": 10.584, "positions_angstrom": {"La": [[2.034, 1.365, 7.789], [9.435, 10.179, 8.774]], "Mg": [[3.973, 1.161, 0.988], [8.607, 8.29, 1.021]], "O": [[2.478, 0.796, 2.036], [0.732, 5.972, 9.037], [5.205, 3.952, 10.573], [1.191, 0.523, 4.417], [8.664, 6.717, 2.039], [10.033, 3.276, 0.554], [2.49, 6.826, 2.65], [6.775, 4.708, 2.075], [5.468, 2.924, 4.824], [9.461, 2.929, 8.444], [4.335, 6.326, 0.563], [1.808, 4.219, 7.104], [10.127, 7.98, 7.735], [7.445, 9.571, 2.636], [1.363, 4.856, 4.439], [6.754, 8.359, 0.451], [7.551, 4.4, 7.551], [4.843, 8.67, 2.339], [7.889, 2.4, 6.113], [7.144, 8.562, 4.95], [9.297, 7.139, 5.367], [1.377, 3.465, 9.411], [0.004, 0.572, 6.736], [0.5, 2.41, 2.886], [5.919, 5.911, 8.975], [6.484, 1.206, 9.286], [5.564, 1.21, 6.859], [0.626, 8.914, 5.507], [8.386, 0.1, 0.215], [9.268, 4.315, 2.862], [1.283, 4.649, 1.913], [7.155, 2.407, 0.897], [9.937, 4.173, 6.18], [0.982, 6.42, 6.331], [2.994, 2.269, 4.116], [8.615, 6.235, 8.963], [0.374, 1.201, 9.543], [7.081, 6.782, 6.782], [3.363, 5.173, 9.019], [9.198, 10.287, 4.522], [4.974, 9.711, 8.516], [6.737, 0.621, 4.559], [7.411, 5.888, 4.233], [7.485, 10.057, 7.599], [9.979, 8.127, 10.217], [3.451, 0.864, 9.722], [5.79, 0.206, 1.038], [2.332, 9.78, 8.172], [4.928, 2.705, 2.223], [3.298, 8.844, 10.55], [3.708, 4.641, 3.412]], "Si": [[0.045, 10.423, 5.29], [7.682, 7.074, 5.304], [10.535, 3.686, 2.064], [3.513, 9.857, 9.274], [1.789, 1.478, 3.271], [6.128, 0.187, 8.043], [1.843, 4.834, 8.664], [4.724, 5.363, 9.909], [10.04, 7.006, 9.085], [4.294, 3.145, 3.705], [0.822, 4.864, 5.94], [7.264, 5.879, 8.107], [7.047, 0.955, 0.202], [6.17, 9.254, 1.606], [2.218, 5.279, 3.104], [8.075, 5.46, 2.768], [6.428, 1.827, 5.604], [10.561, 7.642, 6.192], [10.509, 2.726, 9.715], [8.733, 3.443, 7.048], [7.649, 9.917, 4.223], [6.067, 3.518, 1.296]], "Ti": [[3.584, 7.707, 1.408]]}}, "structure_relaxed_by_dft": {"cubic_cell_side_angstrom": 10.584, "positions_angstrom": {"La": [[2.014, 1.357, 7.783], [9.444, 10.13, 8.794]], "Mg": [[3.949, 1.057, 1.014], [8.624, 8.116, 1.052]], "O": [[2.503, 0.643, 2.111], [0.718, 5.95, 9.027], [5.166, 4.051, 0.045], [1.174, 0.555, 4.479], [8.673, 6.647, 2.165], [10.025, 3.307, 0.543], [2.52, 6.825, 2.647], [6.749, 4.697, 2.156], [5.481, 2.898, 4.797], [9.45, 2.994, 8.444], [4.37, 6.455, 0.508], [1.812, 4.251, 7.093], [10.098, 7.931, 7.741], [7.502, 9.577, 2.593], [1.373, 4.832, 4.437], [6.842, 8.379, 0.401], [7.516, 4.414, 7.483], [4.92, 8.674, 2.282], [7.9, 2.38, 6.118], [7.141, 8.517, 4.87], [9.316, 7.176, 5.344], [1.382, 3.464, 9.404], [10.523, 0.599, 6.762], [0.544, 2.348, 2.801], [5.909, 5.925, 8.941], [6.382, 1.264, 9.255], [5.556, 1.186, 6.818], [0.637, 8.952, 5.577], [8.388, 0.246, 0.128], [9.265, 4.223, 2.9], [1.266, 4.655, 1.934], [7.116, 2.474, 0.85], [9.933, 4.207, 6.172], [1.001, 6.446, 6.305], [2.989, 2.261, 4.098], [8.604, 6.186, 8.982], [0.361, 1.219, 9.527], [7.129, 6.858, 6.812], [3.348, 5.197, 9.034], [9.199, 10.253, 4.54], [4.949, 9.725, 8.514], [6.747, 0.594, 4.544], [7.45, 5.79, 4.347], [7.484, 10.091, 7.639], [9.976, 8.056, 10.245], [3.439, 0.879, 9.732], [5.811, 0.211, 0.999], [2.308, 9.786, 8.19], [4.895, 2.68, 2.209], [3.293, 8.919, 0.008], [3.716, 4.628, 3.398]], "Si": [[0.02, 10.439, 5.334], [7.704, 7.066, 5.313], [10.54, 3.656, 2.066], [3.5, 9.886, 9.275], [1.802, 1.423, 3.275], [6.108, 0.19, 8.04], [1.831, 4.83, 8.658], [4.718, 5.428, 9.9], [10.024, 6.971, 9.087], [4.289, 3.128, 3.698], [0.822, 4.889, 5.936], [7.273, 5.886, 8.086], [7.019, 1.026, 0.136], [6.25, 9.271, 1.54], [2.23, 5.288, 3.101], [8.08, 5.383, 2.865], [6.442, 1.8, 5.589], [10.563, 7.66, 6.203], [10.498, 2.743, 9.7], [8.728, 3.458, 7.036], [7.66, 9.889, 4.189], [6.031, 3.548, 1.325]], "Ti": [[3.606, 7.776, 1.42]]}}, "run_times": ["a learned potential's quench at 7 K/ps in LAMMPS, 4 melts to a run, 4 runs (400 to 401 atoms): 3,210 to 4,188 s each on 4 vCPUs (AMD EPYC).", "a learned potential's quench of 6 small cells in LAMMPS (81 atoms): 187 s on 4 vCPUs (AMD EPYC).", "r²SCAN relaxation, 6 runs (78 to 81 atoms): 29 to 46 s each on 16 vCPUs (AMD EPYC).", "r²SCAN single point, 6 runs (78 to 81 atoms): 6 to 12 s each on 16 vCPUs (AMD EPYC, Intel Xeon).", "HSE06 single point, 6 runs (78 to 81 atoms): 11 to 19 s each on 16 vCPUs (AMD EPYC)."]}